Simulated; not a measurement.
{"material": "Fd-3m La₂Zr₂O₇(110) on Fm-3m CaF₂(110)", "family": "junctions of semiconductors and insulators", "design": {"substrate": "CaF2", "film": "La2Zr2O7", "fit": 1}, "method": "One abrupt interface between two stoichiometric slabs in vacuum, at 0 K, with the film strained to the substrate. Indices are on the axes of each space group's standard setting. Each crystal was relaxed beforehand in r²SCAN+rVV10 in VASP. The learned potential PET-MAD ranked its faces and endings, and with D3 chose the arrangement, and but for magnetic metals and some other magnets set the film's thinning and inner displacements and each slab's far face, which DFT holds as they are. r²SCAN+rVV10 in our DFT code (PAW, 480 eV, dipole correction) relaxed up to 6 Å on each side of the interface, and the same atoms of each slab alone, for up to three pairs of endings. The values are those of the pair with the highest work of separation less the cost of its two cuts, which is the potential's less what the bare slabs gain in DFT. Band edges are those of the unstrained bulk crystals in HSE06, plus any spin–orbit shift from r²SCAN in VASP, lined up by the atoms' potentials in each slab's middle, and followed to the interface along any field there.", "check_against_measurements": {"summary": "The valence offsets were compared with published measurements on 103 pairs, whatever face was measured, and the conduction offsets on 40, many of them derived from measured gaps. They were 0.91 and 0.93 eV off (root mean square). Half of the valence offsets were within 0.38 eV, but 19 missed by over 1 eV, and the worst by 3.9 eV. Sorted afterwards, those with a face that is said to be made neutral by a partly filled plane, or with a warning of a field, did no better than predicting no change, and those with a gap of over 6 eV were about 1.2 eV off. The work and the dipole are unchecked. About a fifth of the library was added after this comparison: most of its magnets, ordered alloys and semimetals, every crystal of over 24 atoms, and those with Pr, Nd or a noble gas.", "properties": {"valence offset": {"bar": "missed, with a mean error in a change of 0.92 eV, against a bar of 0.35 and 1.76 for predicting no change", "least_change_taken_as_resolved": "0.95 eV"}, "conduction offset": {"bar": "missed, with a mean error in a change of 0.70 eV, against a bar of 0.35 and 1.42 for predicting no change", "least_change_taken_as_resolved": "0.95 eV"}}}, "known_limit": "Our DFT code often warns that a k-mesh, which is shifted off Γ, lacks the crystal's symmetry. For 107 bulk crystals with that warning, the HSE06 gaps were within 0.1 eV of VASP's. Its effect on the slabs is untested.", "warnings": ["Nothing tests how far the two crystals would react in time, or whether this interface could be grown. Other faces, endings or oxygen contents can give very different values."], "caution": "Some of these results are doubtful; see the notes after them.", "substrate": {"formula": "CaF2", "space_group": "Fm-3m", "lattice_lengths_A": [5.427, 5.427, 5.427], "face": "(110)", "cells_in_the_ending": 1, "outer_planes_before_relaxing": "CaF₂, CaF₂ at 1.9 Å", "on_the_relaxed_bare_face": "each element's outermost atom lies at a depth of 0.0 Å for F and 0.2 Å for Ca", "hse06_gap_eV": 9.49, "r2scan_rvv10_gap_without_spin_orbit_coupling_eV": 7.94, "spin_orbit_coupling_included": false, "bare_ionisation_energy_eV": 8.78, "bare_electron_affinity_eV": -0.71}, "film": {"formula": "La2Zr2O7", "space_group": "Fd-3m", "lattice_lengths_A": [10.784, 10.784, 10.784], "face": "(110)", "cells_in_the_ending": 1, "outer_planes_before_relaxing": "O₂, LaZr at 0.3 Å, O₂ at 0.7 Å, La₂Zr₂O₆ at 2.2 Å (the cut goes through a plane of O₄, and leaves it partly filled, with O₂)", "on_the_relaxed_bare_face": "each element's outermost atom lies at a depth of 0.0 Å for O, 0.2 Å for La and 0.3 Å for Zr", "note": "The lattice lengths are the unstrained crystal's, and the bare levels the strained film's.", "hse06_gap_eV": 5.55, "r2scan_rvv10_gap_without_spin_orbit_coupling_eV": 4.49, "spin_orbit_coupling_included": true, "bare_ionisation_energy_eV": 6.65, "bare_electron_affinity_eV": 1.1}, "fit": "1 cell of La₂Zr₂O₇(110) on 4 of CaF₂(110), with [1-10] along [1-10], in 83.3 Å² and 230 atoms; the film is strained by +0.7% and +0.7% in the plane and −0.3% along its normal", "values": {"valence_offset_eV": 2.39, "conduction_offset_eV": -1.55, "work_of_separation_J_per_m2": 1.1, "shortest_distance_across_A": 2.25, "interface_dipole_eV": 0.26, "alignment": "straddling (type I), with the lower conduction edge in La₂Zr₂O₇ and the higher valence edge in La₂Zr₂O₇"}, "standard_errors": {}, "definitions": {"valence_offset_eV": "The film's valence edge less the substrate's.", "conduction_offset_eV": "The film's conduction edge less the substrate's.", "work_of_separation_J_per_m2": "The energy to part the interface into two relaxed slabs, with the film still strained.", "shortest_distance_across_A": "The shortest distance between an atom of the substrate and one of the film.", "interface_dipole_eV": "How far joining raises the film's levels against the substrate's, from where a common vacuum level puts them."}, "search": ["the learned potential PET-MAD, with D3's dispersion, relaxed 32 placings, and has a work of separation of 1.17 J/m² for this one", "CaF₂ ends, before relaxing and in one cell of its face, in CaF₂, CaF₂ at 1.9 Å", "La₂Zr₂O₇ ends, before relaxing and in one cell of its face, in O₂, LaZr at 0.3 Å, O₂ at 0.7 Å, La₂Zr₂O₆ at 2.2 Å (the cut goes through a plane of O₄, and leaves it partly filled, with O₂)"], "other_endings": [], "bonding": "shortest distance across 2.25 Å (Zr–F, the film's atom first); contacts within 1.17 times their covalent radii and 0.7 Å of both atoms' shortest: Zr–F 2.4 per nm² at 2.25–2.29 Å, O–Ca 4.8 per nm² at 2.33–2.49 Å, La–F 2.4 per nm² at 2.43–2.47 Å", "structure": {"cell_A": [[7.675, 0.0, 0.0], [0.0, 10.854, 0.0], [0.0, 0.0, 51.84]], "symbols": "Ca F F Ca F F Ca F F Ca F F Ca F F Ca F F Ca F F Ca F F Ca F F Ca F F Ca F F Ca F F Ca F F Ca F F Ca F F Ca F F Ca F F Ca F F Ca F F Ca F F Ca F F Ca F F Ca F F Ca F F Ca F F Ca F F Ca F F Ca F F Ca F F Ca F F Ca F F Ca F F Ca F F Ca F F Ca F F Ca F F Ca F F Ca F F Ca F F Ca F F O O La Zr O O La La Zr Zr O O O O O O O O O O La La Zr Zr O O O O La La Zr Zr O O O O O O O O O O La La Zr Zr O O O O La La Zr Zr O O O O O O O O O O La La Zr Zr O O O O La La Zr Zr O O O O O O O O O O La La Zr Zr O O O O La La Zr Zr O O O O O O O O La Zr O O", "substrate_atoms": 120, "positions_from_the_learned_potential_A": [[1.92, 2.71, 6.91], [0.0, 4.0, 6.73], [0.0, 1.43, 6.72], [0.0, 10.85, 8.58], [1.92, 1.35, 8.68], [1.92, 4.08, 8.68], [1.92, 2.71, 10.6], [0.0, 4.07, 10.57], [0.0, 1.35, 10.56], [0.0, 0.0, 12.49], [1.92, 1.36, 12.49], [1.92, 4.07, 12.49], [1.92, 2.71, 14.41], [0.0, 4.07, 14.41], [0.0, 1.36, 14.41], [0.0, 0.0, 16.33], [1.92, 1.36, 16.33], [1.92, 4.07, 16.33], [1.92, 2.71, 18.25], [0.0, 4.07, 18.25], [0.0, 1.36, 18.25], [7.67, 0.04, 20.13], [1.92, 1.37, 20.22], [1.92, 4.05, 20.23], [1.92, 2.72, 22.23], [0.0, 4.09, 22.17], [7.67, 1.39, 22.11], [0.0, 10.83, 23.88], [1.92, 1.24, 24.09], [1.92, 4.22, 24.11], [1.92, 8.14, 6.91], [0.0, 9.43, 6.73], [0.0, 6.85, 6.72], [0.0, 5.43, 8.58], [1.92, 6.78, 8.68], [1.92, 9.5, 8.68], [1.92, 8.14, 10.6], [0.0, 9.5, 10.57], [0.0, 6.78, 10.56], [0.0, 5.43, 12.49], [1.92, 6.78, 12.49], [1.92, 9.5, 12.49], [1.92, 8.14, 14.41], [0.0, 9.5, 14.41], [0.0, 6.78, 14.41], [0.0, 5.43, 16.33], [1.92, 6.78, 16.33], [1.92, 9.5, 16.33], [1.92, 8.14, 18.25], [0.0, 9.5, 18.25], [0.0, 6.78, 18.25], [7.67, 5.38, 20.15], [1.92, 6.75, 20.16], [1.92, 9.52, 20.15], [1.92, 8.14, 21.97], [7.67, 9.49, 22.03], [0.01, 6.78, 22.11], [0.04, 5.47, 24.0], [1.92, 6.97, 24.06], [1.92, 9.43, 23.89], [5.76, 2.71, 6.91], [3.84, 4.0, 6.73], [3.84, 1.43, 6.72], [3.84, 10.85, 8.58], [5.76, 1.35, 8.68], [5.76, 4.08, 8.68], [5.76, 2.71, 10.6], [3.84, 4.07, 10.57], [3.84, 1.35, 10.56], [3.84, 0.0, 12.49], [5.76, 1.36, 12.49], [5.76, 4.07, 12.49], [5.76, 2.71, 14.41], [3.84, 4.07, 14.41], [3.84, 1.36, 14.41], [3.84, 0.0, 16.33], [5.76, 1.36, 16.33], [5.76, 4.07, 16.33], [5.76, 2.71, 18.25], [3.84, 4.07, 18.25], [3.84, 1.36, 18.25], [3.84, 0.04, 20.13], [5.76, 1.38, 20.21], [5.76, 4.05, 20.24], [5.76, 2.74, 22.26], [3.84, 4.09, 22.17], [3.85, 1.39, 22.11], [3.83, 10.83, 23.88], [5.76, 1.22, 24.14], [5.76, 4.23, 24.16], [5.76, 8.14, 6.91], [3.84, 9.43, 6.73], [3.84, 6.85, 6.72], [3.84, 5.43, 8.58], [5.76, 6.78, 8.68], [5.76, 9.5, 8.68], [5.76, 8.14, 10.6], [3.84, 9.5, 10.57], [3.84, 6.78, 10.56], [3.84, 5.43, 12.49], [5.76, 6.78, 12.49], [5.76, 9.5, 12.49], [5.76, 8.14, 14.41], [3.84, 9.5, 14.41], [3.84, 6.78, 14.41], [3.84, 5.43, 16.33], [5.76, 6.78, 16.33], [5.76, 9.5, 16.33], [5.76, 8.14, 18.25], [3.84, 9.5, 18.25], [3.84, 6.78, 18.25], [3.84, 5.38, 20.16], [5.76, 6.76, 20.18], [5.76, 9.51, 20.16], [5.75, 8.13, 21.99], [3.84, 9.49, 22.03], [3.82, 6.78, 22.11], [3.79, 5.47, 24.0], [5.75, 6.8, 24.01], [5.76, 9.44, 23.93], [0.21, 9.55, 45.11], [3.61, 9.56, 45.12], [5.76, 8.1, 44.88], [1.92, 8.44, 44.8], [3.42, 6.9, 44.57], [0.4, 6.9, 44.57], [3.85, 0.12, 43.12], [7.65, 0.12, 43.12], [3.74, 5.73, 42.94], [0.09, 5.73, 42.94], [5.75, 9.41, 43.09], [1.91, 1.32, 42.97], [1.91, 4.82, 42.99], [5.75, 6.34, 43.16], [1.92, 9.13, 42.97], [5.75, 1.64, 43.05], [3.51, 6.95, 41.42], [4.2, 4.18, 41.63], [7.3, 4.18, 41.63], [0.31, 6.95, 41.42], [1.91, 2.84, 41.31], [5.75, 8.37, 41.07], [1.91, 8.36, 41.06], [5.75, 2.75, 41.29], [0.3, 9.61, 40.82], [7.33, 1.49, 40.79], [4.17, 1.49, 40.79], [3.52, 9.6, 40.81], [7.67, 5.55, 39.26], [3.83, 5.55, 39.26], [7.67, 0.12, 39.26], [3.83, 0.13, 39.26], [1.92, 4.2, 39.26], [5.75, 6.9, 39.26], [5.75, 10.11, 39.25], [1.92, 0.99, 39.26], [5.75, 3.71, 39.26], [1.91, 7.39, 39.25], [7.34, 1.48, 37.68], [0.33, 9.62, 37.68], [3.5, 9.62, 37.68], [4.16, 1.48, 37.68], [5.75, 8.27, 37.36], [1.91, 2.84, 37.35], [5.75, 2.84, 37.35], [1.92, 8.27, 37.36], [4.16, 4.19, 37.03], [3.5, 6.91, 37.03], [0.33, 6.91, 37.03], [7.34, 4.19, 37.03], [3.83, 0.12, 35.45], [7.67, 0.13, 35.45], [3.83, 5.55, 35.45], [7.67, 5.55, 35.45], [5.75, 9.63, 35.45], [1.91, 1.48, 35.45], [1.91, 4.68, 35.45], [5.75, 6.42, 35.46], [1.91, 9.14, 35.45], [5.75, 1.96, 35.45], [3.5, 6.91, 33.88], [4.17, 4.2, 33.88], [7.34, 4.19, 33.88], [0.32, 6.91, 33.88], [1.91, 2.84, 33.55], [5.75, 8.27, 33.55], [1.91, 8.27, 33.55], [5.75, 2.84, 33.55], [0.32, 9.62, 33.23], [7.34, 1.48, 33.23], [4.16, 1.48, 33.23], [3.5, 9.62, 33.23], [7.67, 5.55, 31.65], [3.83, 5.55, 31.65], [7.67, 0.12, 31.65], [3.83, 0.13, 31.65], [1.92, 4.2, 31.65], [5.75, 6.9, 31.65], [5.75, 10.11, 31.65], [1.92, 0.99, 31.66], [5.75, 3.71, 31.65], [1.91, 7.39, 31.65], [7.33, 1.52, 30.15], [0.34, 9.65, 30.06], [3.49, 9.65, 30.07], [4.17, 1.51, 30.14], [5.75, 8.33, 29.79], [1.91, 2.88, 29.57], [5.75, 2.77, 29.62], [1.91, 8.36, 29.79], [4.2, 4.19, 29.27], [3.54, 6.95, 29.54], [0.28, 6.95, 29.54], [7.3, 4.19, 29.27], [3.87, 0.13, 27.86], [7.63, 0.14, 27.87], [3.76, 5.76, 27.99], [0.07, 5.76, 27.99], [5.75, 9.52, 27.91], [1.91, 1.31, 27.99], [1.91, 4.88, 27.95], [5.75, 6.44, 27.9], [1.92, 8.8, 27.84], [5.75, 1.66, 27.89], [3.54, 6.76, 26.21], [0.29, 6.75, 26.21], [5.76, 8.14, 25.99], [1.92, 8.37, 25.84], [0.22, 9.58, 25.88], [3.62, 9.59, 25.87]], "relaxed_positions_A": [[1.92, 2.71, 6.91], [0.0, 4.0, 6.73], [0.0, 1.43, 6.72], [0.0, 10.85, 8.58], [1.92, 1.35, 8.68], [1.92, 4.08, 8.68], [1.92, 2.71, 10.6], [0.0, 4.07, 10.57], [0.0, 1.35, 10.56], [0.0, 0.0, 12.49], [1.92, 1.36, 12.49], [1.92, 4.07, 12.49], [1.92, 2.71, 14.41], [0.0, 4.07, 14.41], [0.0, 1.36, 14.41], [0.0, 0.0, 16.33], [1.92, 1.36, 16.33], [1.92, 4.07, 16.33], [1.92, 2.71, 18.25], [0.0, 4.07, 18.25], [0.0, 1.36, 18.25], [7.67, 0.04, 20.15], [1.92, 1.37, 20.19], [1.92, 4.06, 20.21], [1.92, 2.73, 22.22], [-0.01, 4.09, 22.15], [7.67, 1.39, 22.08], [0.01, 10.82, 23.89], [1.92, 1.24, 24.01], [1.92, 4.23, 24.05], [1.92, 8.14, 6.91], [0.0, 9.43, 6.73], [0.0, 6.85, 6.72], [0.0, 5.43, 8.58], [1.92, 6.78, 8.68], [1.92, 9.5, 8.68], [1.92, 8.14, 10.6], [0.0, 9.5, 10.57], [0.0, 6.78, 10.56], [0.0, 5.43, 12.49], [1.92, 6.78, 12.49], [1.92, 9.5, 12.49], [1.92, 8.14, 14.41], [0.0, 9.5, 14.41], [0.0, 6.78, 14.41], [0.0, 5.43, 16.33], [1.92, 6.78, 16.33], [1.92, 9.5, 16.33], [1.92, 8.14, 18.25], [0.0, 9.5, 18.25], [0.0, 6.78, 18.25], [7.67, 5.39, 20.17], [1.92, 6.76, 20.14], [1.92, 9.52, 20.13], [1.92, 8.14, 21.97], [7.67, 9.49, 22.01], [0.02, 6.78, 22.08], [0.04, 5.49, 24.01], [1.92, 6.97, 24.02], [1.92, 9.43, 23.86], [5.76, 2.71, 6.91], [3.84, 4.0, 6.73], [3.84, 1.43, 6.72], [3.84, 10.85, 8.58], [5.76, 1.35, 8.68], [5.76, 4.08, 8.68], [5.76, 2.71, 10.6], [3.84, 4.07, 10.57], [3.84, 1.35, 10.56], [3.84, 0.0, 12.49], [5.76, 1.36, 12.49], [5.76, 4.07, 12.49], [5.76, 2.71, 14.41], [3.84, 4.07, 14.41], [3.84, 1.36, 14.41], [3.84, 0.0, 16.33], [5.76, 1.36, 16.33], [5.76, 4.07, 16.33], [5.76, 2.71, 18.25], [3.84, 4.07, 18.25], [3.84, 1.36, 18.25], [3.84, 0.04, 20.15], [5.76, 1.37, 20.18], [5.76, 4.06, 20.21], [5.76, 2.74, 22.26], [3.84, 4.09, 22.15], [3.85, 1.39, 22.08], [3.83, 10.82, 23.89], [5.76, 1.23, 24.06], [5.76, 4.22, 24.14], [5.76, 8.14, 6.91], [3.84, 9.43, 6.73], [3.84, 6.85, 6.72], [3.84, 5.43, 8.58], [5.76, 6.78, 8.68], [5.76, 9.5, 8.68], [5.76, 8.14, 10.6], [3.84, 9.5, 10.57], [3.84, 6.78, 10.56], [3.84, 5.43, 12.49], [5.76, 6.78, 12.49], [5.76, 9.5, 12.49], [5.76, 8.14, 14.41], [3.84, 9.5, 14.41], [3.84, 6.78, 14.41], [3.84, 5.43, 16.33], [5.76, 6.78, 16.33], [5.76, 9.5, 16.33], [5.76, 8.14, 18.25], [3.84, 9.5, 18.25], [3.84, 6.78, 18.25], [3.84, 5.39, 20.17], [5.76, 6.76, 20.16], [5.76, 9.51, 20.14], [5.76, 8.14, 22.0], [3.84, 9.49, 22.01], [3.82, 6.78, 22.08], [3.79, 5.49, 24.01], [5.75, 6.8, 23.96], [5.76, 9.45, 23.9], [0.21, 9.54, 45.1], [3.62, 9.55, 45.11], [5.76, 8.08, 44.88], [1.92, 8.43, 44.79], [3.42, 6.89, 44.56], [0.41, 6.89, 44.57], [3.86, 0.11, 43.11], [7.65, 0.11, 43.11], [3.74, 5.71, 42.93], [0.09, 5.72, 42.93], [5.75, 9.4, 43.08], [1.91, 1.3, 42.96], [1.91, 4.8, 42.98], [5.75, 6.33, 43.16], [1.92, 9.12, 42.96], [5.75, 1.62, 43.05], [3.51, 6.94, 41.41], [4.2, 4.17, 41.62], [7.3, 4.16, 41.62], [0.32, 6.94, 41.41], [1.91, 2.83, 41.31], [5.75, 8.36, 41.06], [1.91, 8.35, 41.05], [5.75, 2.74, 41.29], [0.3, 9.59, 40.81], [7.33, 1.48, 40.78], [4.17, 1.48, 40.78], [3.53, 9.59, 40.8], [7.67, 5.54, 39.25], [3.83, 5.54, 39.25], [7.67, 0.11, 39.25], [3.83, 0.11, 39.25], [1.92, 4.19, 39.25], [5.75, 6.89, 39.25], [5.75, 10.1, 39.24], [1.92, 0.98, 39.25], [5.75, 3.7, 39.25], [1.91, 7.38, 39.25], [7.34, 1.47, 37.67], [0.33, 9.61, 37.67], [3.5, 9.61, 37.67], [4.16, 1.47, 37.67], [5.75, 8.25, 37.35], [1.92, 2.83, 37.35], [5.75, 2.83, 37.35], [1.92, 8.25, 37.35], [4.16, 4.18, 37.02], [3.5, 6.9, 37.02], [0.33, 6.9, 37.02], [7.34, 4.18, 37.02], [3.83, 0.11, 35.45], [7.67, 0.11, 35.45], [3.83, 5.54, 35.45], [7.67, 5.54, 35.45], [5.75, 9.62, 35.45], [1.92, 1.46, 35.45], [1.92, 4.67, 35.44], [5.75, 6.41, 35.45], [1.92, 9.13, 35.45], [5.75, 1.95, 35.45], [3.5, 6.9, 33.87], [4.17, 4.18, 33.87], [7.34, 4.18, 33.87], [0.32, 6.9, 33.87], [1.92, 2.83, 33.55], [5.75, 8.25, 33.54], [1.91, 8.25, 33.55], [5.75, 2.83, 33.55], [0.33, 9.61, 33.22], [7.34, 1.47, 33.22], [4.16, 1.47, 33.22], [3.5, 9.6, 33.22], [7.67, 5.54, 31.64], [3.83, 5.54, 31.65], [7.67, 0.11, 31.65], [3.83, 0.11, 31.64], [1.92, 4.19, 31.65], [5.75, 6.89, 31.64], [5.75, 10.1, 31.64], [1.92, 0.98, 31.65], [5.75, 3.7, 31.65], [1.91, 7.38, 31.64], [7.35, 1.5, 30.12], [0.34, 9.63, 30.05], [3.49, 9.63, 30.05], [4.16, 1.5, 30.12], [5.75, 8.32, 29.8], [1.92, 2.85, 29.58], [5.75, 2.75, 29.62], [1.92, 8.33, 29.79], [4.21, 4.17, 29.23], [3.55, 6.94, 29.51], [0.28, 6.94, 29.51], [7.3, 4.17, 29.23], [3.87, 0.12, 27.88], [7.64, 0.12, 27.89], [3.77, 5.74, 27.97], [0.06, 5.74, 27.97], [5.75, 9.5, 27.88], [1.92, 1.31, 27.94], [1.92, 4.88, 27.93], [5.75, 6.42, 27.85], [1.92, 8.76, 27.82], [5.75, 1.63, 27.88], [3.54, 6.73, 26.15], [0.29, 6.73, 26.15], [5.76, 8.14, 25.99], [1.92, 8.36, 25.84], [0.22, 9.58, 25.85], [3.62, 9.58, 25.84]], "largest_force_eV_per_A": 0.035}, "notes_on_the_results": {"warnings": ["La₂Zr₂O₇'s bare levels, and so the dipole, are those of its partly filled plane, and may be far from a real surface's. So may the line-up, where the crystals hardly bond."]}, "run_times": ["structure search with the learned potential PET-MAD and D3 (230 atoms): 596 s on 16 vCPUs (AMD EPYC).", "r²SCAN+rVV10 potentials and edges of a bulk crystal in our DFT code, 2 runs (3 to 22 atoms): 9 s each on 16 vCPUs (AMD EPYC, Intel Xeon).", "HSE06 band edges of a bulk crystal in our DFT code (3 atoms): 5 s on 16 vCPUs (Intel Xeon).", "HSE06 band edges of a bulk crystal in our DFT code (22 atoms): 13 s on 60 vCPUs (AMD EPYC).", "r²SCAN+rVV10 relaxation of a slab in our DFT code, 3 runs (110 to 230 atoms): 72 to 774 s each on 16 vCPUs (AMD EPYC, Intel Xeon).", "r²SCAN+rVV10 single point of a slab in our DFT code, 3 runs (110 to 230 atoms): 78 to 379 s each on 16 vCPUs (AMD EPYC, Intel Xeon)."]}